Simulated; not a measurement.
{"film": "amorphous Ga–Zn oxide (Ga:Zn = 1:5)", "defect": "one Cl in place of an O", "series": "Cl atoms in place of O in amorphous Ga–Zn oxide (Ga:Zn = 1:5), from site to site", "method": "Plane-wave PAW DFT in our DFT code, at the one k-point (¼, ¼, ¼) and at the film's own fixed lattice. r²SCAN found the structures, with the middle of a smooth cutoff at 330 eV in the searches and then at 540 eV. HSE06, DD-PBE0 and HISS are single points at those structures, at 510 eV. DD-PBE0 has 1/ε∞ = 0.288 of exact exchange, by the film's calculated ε∞, and HISS is a double range-separated hybrid. An even number of electrons was relaxed without spin, and then tested for a lower magnetic state in r²SCAN, but not in the hybrids. \"HSE06, relaxed\" is no single point, but has each structure converged again in HSE06. At each charge DFT relaxed starting structures about the site. Where a first round of those gave a form of the wanted sort, with an even number of electrons, a learned potential proposed more. The lowest form of that sort was taken, which needn't be the lowest in the cell. Where hops were searched, it then settled, step by step, into any lower minimum that it reaches with its charge kept, either over less than 0.2 eV or, if that minimum is no hop away, by a way no higher than its lowest hop. The film wasn't annealed about it. At +1 it's the ion Cl⁻ at the chosen O's site, or within 2.5 Å of it. At −1, r²SCAN searched for a form that traps two further electrons on metals, of which one lies within 4.2 Å of that site or of the ion. Where there is none, or the level (+1/−1) lies over the conduction edge, it's a shallow donor as far as this search shows, and any such trap is at most metastable. Its starts had the ion at or beside its site, so that form and level are for an ion that has had no time to diffuse away. Parting into a neutral vacancy and a distant ion is often lower, and is estimated apart, where both were calculated. That adds the vacancy's formation energy to that of the added ion that is its cell's lowest in r²SCAN, with no interaction or barrier. Charge 0 wasn't searched, since all three traps of one electron that we tested gave it to the band in a larger cell. A hop moves the defect by over 1.5 Å, or changes which anions are bonded to each other. It keeps its charge all the way, and in r²SCAN has a barrier back of at least 0.15 eV. Ways on which the charge leaves for a band weren't aimed at, and don't count. A move of under 2.5 Å counts only if the ion both loses a metal and gains one. Changing places with an O was hardly searched. A hop may only cross the void that it's in, and leaving that can take several times as much, so the lowest doesn't show how mobile it is. Its hops were aimed at places between the film's atoms. Most leave its own site vacant, though an O may move in. Those by way of a second vacancy, which may be far lower, weren't searched. A hop's barrier is r²SCAN's highest saddle over the start, with no zero-point energy or correction for images. Where it has several, those within 0.1 eV of that one were tested too, and some lower ones, as where its prefactor is large. Its rate adds the waiting time over any of them that lengthens the wait by a quarter or more in some method. An untested one may still be the slowest. A rate is along that one way, and counts no time in any minimum but the start. A hop's end may fall further. A single hop may be undone, so these aren't the activation energies of diffusion. Climbing-image nudged elastic bands (NEBs) ran towards the likeliest neighbouring minima. A saddle was sought at each hump, and any that converged was relaxed down both sides, until saddles, or NEBs with no hump, joined the two ends, or a few rounds had run. The lowest hops found are given, with each sort of end in turn. Rates are from harmonic transition-state theory with quantum modes and no thermal expansion, times Skodje and Truhlar's tunnelling factor for a parabolic barrier. A prefactor is one saddle's rate divided by exp(−barrier/kT), so it includes the zero-point energy, which the barrier leaves out. Every method's rate has r²SCAN's prefactor, in which any other mode within 15 cm⁻¹ of zero counts as 15. The modes are the whole cell's, at the lower cutoff. Structures and charges are r²SCAN's. A way that was still unjoined after a few rounds of NEBs was dropped, unless those put it under every joined hop, in which case more were run. In, Ga and Zn count as bonded to O, F or N within 2.65, 2.35 and 2.5 Å, and to Cl within 0.35 more. Two anions are bonded within 2.1 Å, or 2.3 with Cl. A metal's count of O leaves out an added O₂. Its bond to O is broken or made if it passes that length by 0.15 Å on both sides.", "film's_making": "The film is modelled by 7 cubic, periodic and stoichiometric cells of 150 atoms, with no surface and no hydrogen of their own. A learned potential cooled each from a melt, at 30 K/ps from 1,900 to 700 K, at no pressure. Most compositions were cooled more slowly, but those like this one then tend to crystallise. 1 more of this film's cells was dropped for beginning to crystallise. r²SCAN relaxed the cells to zero pressure, though a cube keeps a shear stress of about 1 GPa, and aged them: it put a vacancy (neutral, and +2) or a proton at each O, or a hydride beside each metal atom, relaxed, undid that and relaxed again, and kept any form that was over 0.04 eV lower with no O–O or metal–metal bond. A wider search can still find lower ones. A sputtered or ALD film isn't made so, and its structure may differ.", "known_errors": "At 14 sites of seven such defects in two compositions, r²SCAN's search was repeated with about twice the starts and paths. Two, of F and Cl in an O's place, found lower starts and hadn't ended. Of the others' 14 lowest barriers, eight stayed within 0.05 eV, and six fell, by 3 to 23%, so a lower hop is often missed. Converged again in cells four times as large, in r²SCAN at the lower cutoff, 13 barriers moved by 0.06 eV (root mean square; 4% of their mean), and one of them by about 20%. Another, which moves 26 atoms, didn't converge there. At the same structures, 94 r²SCAN barriers, none of them O₂'s, differed in VASP by 0.05 eV (root mean square; 4% of their mean), and the oxide ion's by 9%. Against the RPA at the same structures, 131 barriers of F, Cl, N₂ and the oxide ion differed by 8% in r²SCAN, 4% in HSE06, 5% in DD-PBE0 and 14% in HISS (root mean squares, over their mean of 1.3 eV). These defects' prefactors weren't tested, and nor was the harmonic approximation.", "lab_check": "We know of no measured barrier or rate that is surely this defect's, so these values are unchecked.", "cell": {"atoms": "Ga12 Zn60 O78", "side_Å": 12.46, "film's_density_g/cm³": 5.27}, "site": "cell 4, site 130 (GaZn3), an O that was chosen at random, apart from its cell's others", "charges": [{"charge": "+1", "start": {"it_is": "a chloride ion", "its_anions": [{"atom": "Cl", "its_metals_(and_how_many_O_each_has)": "Ga at 2.21 Å (3 O), Zn at 2.52 Å (3 O), Zn at 2.85 Å (3 O)", "Bader_charge_e": -0.63}]}, "search": "18 relaxations at neighbouring places, 8 NEBs and 9 saddles, some of which may be the same", "hops": [{"hop": "Cl moves to another place", "its_move_Å": 2.18, "its_metals": {"kept": "Zn", "lost": "GaZn", "gained": "Zn2"}, "from_its_site_at_the_start_and_the_end_Å": [1.4, 3.4], "an_O_ends_within_1_Å_of_where_it_was": false, "saddles_on_the_way": 1, "film's_change": {"furthest_move": "Cl by 2.18 Å", "move_over_0.5_Å": "1 Cl, 5 O and 3 Zn", "bonds_broken": "5 Zn–O", "bonds_made": "1 Ga–O and 2 Zn–O"}, "saddle": {"its_unstable_mode_moves_most": "Cl", "its_anions": [{"atom": "Cl", "its_metals_(and_how_many_O_each_has)": "Zn at 2.56 Å (4 O), Zn at 2.76 Å (3 O), Zn at 2.79 Å (3 O)", "Bader_charge_e": -0.71}], "atoms_within_3.5_Å_of_the_moving_Cl_xyz": "Cl 0.00 0.00 0.00; Zn -2.51 0.34 -0.36; Zn -1.11 0.23 2.52; Ga 1.46 -1.52 1.82; Zn 2.71 -0.06 -0.64; O 2.29 -1.66 0.07; O 0.22 2.73 1.36; O -2.68 -0.11 1.53; O -2.00 2.16 -1.02; Ga -0.57 3.13 -0.23; O 0.27 -0.92 3.15", "imaginary_wavenumber_cm⁻¹": 36}, "end": {"it_is": "a chloride ion", "its_anions": [{"atom": "Cl", "its_metals_(and_how_many_O_each_has)": "Zn at 2.26 Å (2 O), Zn at 2.44 Å (3 O), Zn at 2.77 Å (4 O)", "Bader_charge_e": -0.65}]}, "end_over_the_start_eV": {"r²SCAN": 0.43, "HSE06": 0.44, "DD-PBE0": 0.46, "HISS": 0.54, "HSE06, relaxed": 0.43}, "barrier_eV": {"r²SCAN": 0.83, "HSE06": 0.87, "DD-PBE0": 0.92, "HISS": 1.07, "HSE06, relaxed": 0.87}, "barrier's_range_across_methods": {"eV": 0.25, "percent_of_their_mean": 27}, "zero-point_change_eV": -0.06, "rates": {"100 °C": {"prefactor_THz": 70.0, "log10_of_the_rate_per_second": {"r²SCAN": 2.7, "HSE06": 2.1, "DD-PBE0": 1.5, "HISS": -0.7, "HSE06, relaxed": 2.1}, "range_in_decades": 3.4}, "250 °C": {"prefactor_THz": 56.0, "log10_of_the_rate_per_second": {"r²SCAN": 5.8, "HSE06": 5.4, "DD-PBE0": 4.9, "HISS": 3.4, "HSE06, relaxed": 5.4}, "range_in_decades": 2.4}, "400 °C": {"prefactor_THz": 51.0, "log10_of_the_rate_per_second": {"r²SCAN": 7.5, "HSE06": 7.2, "DD-PBE0": 6.9, "HISS": 5.7, "HSE06, relaxed": 7.2}, "range_in_decades": 1.9}}}], "notes": ["r²SCAN's search also met a minimum 0.15 eV under the start, with the defect 2.2 Å away and 8 of the atoms moved by over 0.5 Å."]}], "note_on_the_runs": "A run of rough relaxations has up to four, with the time of all and the steps of the longest.", "run_times": ["rough r²SCAN relaxations of a search, in our DFT code, 5 runs (150 atoms): 242 to 952 s each on 4 vCPUs (AMD EPYC, Intel Xeon).", "rough r²SCAN bands, with their saddles and descents, in our DFT code, 8 runs (150 atoms): 311 to 3,285 s each on 4 vCPUs (AMD EPYC, AMD EPYC 9755, Intel Xeon).", "r²SCAN saddle search and single point, in our DFT code (150 atoms): 248 s on 8 vCPUs (AMD EPYC 9755).", "single points in HSE06, DD-PBE0, HISS, with the search for lower states, in our DFT code, 2 runs (150 atoms): 45 to 47 s each on one H100.", "HSE06 saddle search and single point, in our DFT code (150 atoms): 25 s on one H100.", "r²SCAN relaxation and single point, in our DFT code (150 atoms): 180 s on 8 vCPUs (AMD EPYC 9755).", "HSE06 relaxation and single point, in our DFT code (150 atoms): 23 s on one H100.", "the whole cell's rough r²SCAN force constants, by finite differences, in our DFT code, 2 runs (150 atoms): 138 to 157 s each on one H100."]}